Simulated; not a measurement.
{"formula": "FrLiBeF4", "space_group": "P2_1/c", "property": "orbital make-up of the electronic states", "method": {"name": "r²SCAN, with Löwdin's projections of the states", "program": "our DFT code", "known_error": "In our tests on 61 crystals, our DFT code and VASP agreed within 0.05 eV on a centre and 1 point on a share nine times in ten, but another choice of orbitals often changes a share by 10 to 60% of itself, and typically moves a centre by 0.1 eV, or by 0.3 for an early metal's d and 0.7 for a metal's p."}, "notes": ["Our DFT code projects the states on free atoms' orbitals, made orthogonal by Löwdin's method, and our own script averages over energy, so counts and shares are approximate.", "A shell's centre is the mean energy of the middle 80% of its filled states, over all its element's atoms, and its marks are the means around their 10% and 90% points. Its count includes its share of the bonds, so a formally empty shell has one too.", "What a shell has below the lowest energy that is counted, as in the 2s bands of N, O and F, is left out, so its count can be short.", "Energies are from the valence-band top, and states are counted down to −12 eV. A shell may have gaps between its marks, so its centre is a mean and needn't be a level. Weight in a distant band can pull a mark far out, and the centre too.", "The shares of the highest filled and the lowest empty state are means over any states that are degenerate with them. Those within 0.3 eV can differ, since a flatter band nearby can outweigh that state.", "The values leave out spin–orbit coupling.", "The remaining notes are on the crystal's structure and ground state.", "Nearly all the compounds of Fr from which the hull is built are copies of like elements' compounds, so a missing competing phase is likelier than usual.", "The gap of a halide in r²SCAN is typically 25 to 35% too narrow, by our tests."], "caution": "Some of these results are doubtful; see the notes after them.", "values": {"filled_shells": {"F 2p": {"electrons_per_atom": 5.7, "centre_eV": -1.21, "lower_mark_eV": -3.0, "upper_mark_eV": -0.2}}, "shares_within_0.3_eV_of_the_valence_band_top_percent": {"F 2p": 98, "the rest": 2}, "shares_within_0.3_eV_of_the_conduction_band_bottom_percent": {"F 2p": 1, "the rest": 99}, "shares_of_the_highest_filled_state_percent": {"F 2p": 97, "the rest": 3}, "shares_of_the_lowest_empty_state_percent": {"the rest": 100}}, "structure": {"cell": {"a": 5.429, "b": 8.771, "c": 10.843, "beta": 119.72}, "sites": [["Fr", "4e", 0.0271, 0.001, 0.2752], ["Li", "4e", 0.3369, 0.6848, 0.5813], ["Be", "4e", 0.3275, 0.2001, 0.0828], ["F", "4e", 0.0218, 0.2406, 0.4831], ["F", "4e", 0.3314, 0.0239, 0.0809], ["F", "4e", 0.4267, 0.2447, 0.736], ["F", "4e", 0.472, 0.7368, 0.9688]], "relaxed_in": "r²SCAN", "starting_structure": "a guess, made by putting other elements into another crystal's structure, with its cell estimated from like compounds, by learned potentials and a fit to DFT's volumes"}, "ground_state": {"method": "r²SCAN", "program": "our DFT code", "energy_above_hull_meV_per_atom": 0, "magnetic_order": "none"}, "notes_on_the_results": {"notes": ["The rest of the states lies in shells that aren't named, such as most elements' outer s, or in no orbital, as between the atoms. At the conduction-band bottom it is so large that the named shells are a poor description. Most metals' empty p shells aren't projected on, so their neighbours' counts and shares take in part of that weight."]}, "run_times": {"this_property": ["Our DFT code, r²SCAN single point with density of states (28 atoms, 45 k-points, 420-point k-mesh for the density of states): 73 s on 16 vCPUs (Intel Xeon)."]}}